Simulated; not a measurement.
{"formula": "TmRuF7", "space_group": "P2_1/m", "property": "altermagnetism and spin splitting", "method": {"name": "r²SCAN", "program": "our DFT code", "known_error": "Its classing of a given order agreed with a second analysis for all 137 antiferromagnets in our tests, so it is as sure as the calculated order and structure."}, "notes": ["The class leaves out the moments of the 4f electrons that are held in the core, and so holds only while those have no order of their own.", "The remaining notes are on the crystal's structure and ground state.", "Tm is calculated as trivalent, with its 4f electrons held in the core, so their moment and levels are left out. Its PAW file is pslibrary's, regenerated with an added f projector that was set by agreement with VASP.", "Tm's empty 4f level may really lie below the conduction band, and narrow the gap.", "r²SCAN can choose the wrong magnetic order, or give one to a crystal that really has none."], "caution": "The crystal's structure or ground state is in some doubt; see the notes after the results.", "values": {"is_altermagnet_without_4f_moments": false, "largest_spin_moment_within_a_sphere_without_4f_moments_μB": 1.13}, "structure": {"cell": {"a": 5.808, "b": 5.578, "c": 8.094, "beta": 104.14}, "sites": [["Tm", "2e", 0.1433, 0.25, 0.1942], ["Ru", "2e", 0.3224, 0.25, 0.7259], ["F", "2a", 0, 0, 0], ["F", "2e", 0.2812, 0.25, 0.4874], ["F", "2e", 0.3744, 0.25, 0.9624], ["F", "4f", 0.0819, 0.0003, 0.7005], ["F", "4f", 0.4335, 0.5061, 0.2565]], "relaxed_in": "r²SCAN", "starting_structure": "a guess, made by putting other elements into another crystal's structure, and relaxing or resizing it with learned potentials"}, "ground_state": {"method": "r²SCAN", "program": "our DFT code", "energy_above_hull_meV_per_atom": 0, "magnetic_order_without_4f_moments": "antiferromagnetic"}, "notes_on_the_results": {"notes": ["In the calculated order, spins are opposed in all of the Ru–Ru pairs at 5.22 Å and in all at 5.34 Å. The real crystal's pattern can be another.", "It isn't an altermagnet, since an inversion takes one spin's atoms to the other's, which makes the two spins' bands the same at every k-point. None of the orders that were searched is one.", "The remaining notes are on the crystal's structure and ground state.", "Without a U, the gap in r²SCAN of a compound with moments on an open d shell can be several times too narrow.", "The ground state leaves out spin–orbit coupling, which is strong on Ru, and can change or remove the moments, and with them the order and any gap."]}}